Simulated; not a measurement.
{"formula": "BaPtO3", "space_group": "P6_3cm", "property": "orbital make-up of the electronic states", "method": {"name": "r²SCAN, with Löwdin's projections of the states", "program": "our DFT code", "known_error": "In our tests on 61 crystals, our DFT code and VASP agreed within 0.05 eV on a centre and 1 point on a share nine times in ten, but another choice of orbitals often changes a share by 10 to 60% of itself, and typically moves a centre by 0.1 eV, or by 0.3 for an early metal's d and 0.7 for a metal's p."}, "notes": ["Our DFT code projects the states on free atoms' orbitals, made orthogonal by Löwdin's method, and our own script averages over energy, so counts and shares are approximate.", "A shell's centre is the mean energy of the middle 80% of its filled states, over all its element's atoms, and its marks are the means around their 10% and 90% points. Its count includes its share of the bonds, so a formally empty shell has one too.", "What a shell has below the lowest energy that is counted, as in the 2s bands of N, O and F, is left out, so its count can be short.", "Energies are from the valence-band top, and states are counted down to −12 eV, or −17 for Ba 5p. A shell may have gaps between its marks, so its centre is a mean and needn't be a level. Weight in a distant band can pull a mark far out, and the centre too.", "The shares of the highest filled and the lowest empty state are means over any states that are degenerate with them. Those within 0.3 eV can differ, since a flatter band nearby can outweigh that state.", "The rest of the states lies in shells that aren't named, such as most elements' outer s, or in no orbital, as between the atoms. Most metals' empty p shells aren't projected on, so their neighbours' counts and shares take in part of that weight.", "The empty d shell of Ba is projected on for the shares, and not for the counts.", "The d shell of Ba is wide enough to take in part of the neighbours' states, so its weight in the filled states can be too high.", "These states are calculated without spin–orbit coupling, which would split Ba 5p and Pt 5d.", "The remaining notes are on the crystal's structure and ground state.", "In our tests on compounds of Rh, Ir, Pd, Pt or Au with oxygen or a halogen, the gap in r²SCAN was typically 30 to 50% narrower than HSE06's, which may itself be too wide.", "With spin–orbit coupling a gap in r²SCAN is usually too narrow, so it needn't be nearer the real one than the gap without."], "caution": "The crystal's structure or ground state is in some doubt; see the notes after the results.", "structure": {"cell": {"a": 9.802, "c": 5.587}, "sites": [["Ba", "6c", 0.3342, 0, 0], ["Pt", "2a", 0, 0, 0.1217], ["Pt", "4b", "1/3", "2/3", 0.3719], ["O", "6c", 0.1513, 0, 0.3702], ["O", "12d", 0.1827, 0.5154, 0.6234]], "relaxed_in": "r²SCAN", "starting_structure": "a guess, made by putting other elements into another crystal's structure, and relaxing or resizing it with learned potentials"}, "values": {"filled_shells": {"Ba 5p": {"electrons_per_atom": 5.9, "centre_eV": -11.68, "lower_mark_eV": -11.9, "upper_mark_eV": -10.6}, "Pt 5d": {"electrons_per_atom": 7.7, "centre_eV": -3.93, "lower_mark_eV": -6.6, "upper_mark_eV": -0.7}, "O 2p": {"electrons_per_atom": 5.0, "centre_eV": -3.37, "lower_mark_eV": -6.3, "upper_mark_eV": -1.0}}, "shares_within_0.3_eV_of_the_valence_band_top_percent": {"O 2p": 55, "Pt 5d": 40, "Ba 5d": 3, "the rest": 2}, "shares_within_0.3_eV_of_the_conduction_band_bottom_percent": {"Pt 5d": 45, "O 2p": 38, "Ba 5d": 7, "the rest": 10}, "shares_of_the_highest_filled_state_percent": {"O 2p": 57, "Pt 5d": 40, "Ba 5d": 2, "the rest": 2}, "shares_of_the_lowest_empty_state_percent": {"Pt 5d": 46, "O 2p": 37, "Ba 5d": 6, "the rest": 11}}, "ground_state": {"method": "r²SCAN", "program": "our DFT code", "energy_above_hull_meV_per_atom": 0, "magnetic_order": "none"}, "notes_on_the_results": {"notes": ["The highest energy at which Ba 5p holds most of the states is −11.50 eV, and the next band begins 3.65 eV above that.", "The remaining notes are on the crystal's structure and ground state.", "The ground state's band edges weren't searched for again with spin–orbit coupling, so its gap with that may be too wide."]}, "run_times": {"this_property": ["Our DFT code, r²SCAN single point with density of states, 2 runs (30 atoms, 45 k-points, 490-point k-mesh for the density of states): 41 to 77 s each on 16 vCPUs (AMD EPYC).", "Of these, the runs added for the analysis of the shells (methods run: r²SCAN) used 11 vCPU-minutes.", "Of these, the runs added for the analysis of the band edges (methods run: r²SCAN) used 21 vCPU-minutes.", "A calculation may also rest on runs that weren't added for it."]}}